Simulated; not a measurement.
{"formula": "LuRuO4", "space_group": "P2_1/c", "property": "orbital make-up of the electronic states", "method": {"name": "r²SCAN, with Löwdin's projections of the states", "program": "our DFT code", "known_error": "In our tests on 61 crystals, our DFT code and VASP agreed within 0.05 eV on a centre and 1 point on a share nine times in ten, but another choice of orbitals often changes a share by 10 to 60% of itself, and typically moves a centre by 0.1 eV, or by 0.3 for an early metal's d and 0.7 for a metal's p."}, "notes": ["Our DFT code projects the states on free atoms' orbitals, made orthogonal by Löwdin's method, and our own script averages over energy, so counts and shares are approximate.", "A shell's centre is the mean energy of the middle 80% of its filled states, over all its element's atoms, and its marks are the means around their 10% and 90% points. Its count includes its share of the bonds, so a formally empty shell has one too.", "What a shell has below the lowest energy that is counted, as in the 2s bands of N, O and F, is left out, so its count can be short.", "Energies are from the valence-band top, and states are counted down to −12 eV. A shell may have gaps between its marks, so its centre is a mean and needn't be a level. Weight in a distant band can pull a mark far out, and the centre too.", "The shares of the highest filled and the lowest empty state are means over any states that are degenerate with them. Those within 0.3 eV can differ, since a flatter band nearby can outweigh that state.", "The rest of the states lies in shells that aren't named, such as most elements' outer s, or in no orbital, as between the atoms. Most metals' empty p shells aren't projected on, so their neighbours' counts and shares take in part of that weight.", "The d shell of Lu is wide enough to take in part of the neighbours' states, so its weight in the filled states can be too high.", "r²SCAN puts Lu's filled 4f levels too high, so their centre is too shallow.", "These states are calculated without spin–orbit coupling, which would split Lu 4f.", "The remaining notes are on the crystal's structure and ground state.", "r²SCAN can choose the wrong magnetic order, or give one to a crystal that really has none."], "caution": "The crystal's structure or ground state is in some doubt; see the notes after the results.", "values": {"filled_shells": {"Lu 5d": {"electrons_per_atom": 1.1, "centre_eV": -3.51, "lower_mark_eV": -6.0, "upper_mark_eV": -1.2}, "Lu 4f": {"electrons_per_atom": 14.0, "centre_eV": -2.28, "lower_mark_eV": -2.7, "upper_mark_eV": -1.8}, "Ru 4d": {"electrons_per_atom": 5.6, "centre_eV": -4.15, "lower_mark_eV": -6.6, "upper_mark_eV": -0.4}, "O 2p": {"electrons_per_atom": 4.8, "centre_eV": -3.14, "lower_mark_eV": -6.0, "upper_mark_eV": -0.9}}, "shares_within_0.3_eV_of_the_valence_band_top_percent": {"O 2p": 58, "Ru 4d": 37, "Lu 5d": 2, "Lu 4f": 2, "the rest": 3}, "shares_within_0.3_eV_of_the_conduction_band_bottom_percent": {"Ru 4d": 65, "O 2p": 28, "Lu 5d": 2, "the rest": 5}, "shares_of_the_highest_filled_state_percent": {"O 2p": 60, "Ru 4d": 35, "Lu 4f": 1, "Lu 5d": 1, "the rest": 2}, "shares_of_the_lowest_empty_state_percent": {"Ru 4d": 68, "O 2p": 23, "Lu 5d": 3, "the rest": 6}}, "structure": {"cell": {"a": 7.408, "b": 5.214, "c": 7.298, "beta": 98.72}, "sites": [["Lu", "4e", 0.1527, 0.2176, 0.3892], ["Ru", "4e", 0.337, 0.729, 0.1959], ["O", "4e", 0.1078, 0.5205, 0.176], ["O", "4e", 0.1874, 0.0128, 0.1174], ["O", "4e", 0.3296, 0.6255, 0.9416], ["O", "4e", 0.4341, 0.1025, 0.8055]], "relaxed_in": "r²SCAN", "starting_structure": "a guess, made by putting other elements into another crystal's structure, and relaxing or resizing it with learned potentials"}, "ground_state": {"method": "r²SCAN", "program": "our DFT code", "energy_above_hull_meV_per_atom": 0, "magnetic_order": "antiferromagnetic"}, "notes_on_the_results": {"notes": ["The remaining notes are on the crystal's structure and ground state.", "Without a U, the gap in r²SCAN of a compound with moments on an open d shell can be several times too narrow.", "The ground state leaves out spin–orbit coupling, which is strong on Ru, and can change or remove the moments, and with them the order and any gap."]}, "run_times": {"this_property": ["Our DFT code, r²SCAN single point with density of states (48 atoms, 72 k-points, 352-point k-mesh for the density of states, spin-polarised): 9.7 min on 16 vCPUs (AMD EPYC)."]}}